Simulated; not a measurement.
{"title": "Electromigration barriers: the Ti vacancy in Al2Ti", "crystal": {"formula": "Al2Ti", "structure": "space group Cmmm", "space group": "Cmmm (65)", "r²SCAN conventional cell's edges in Å, and its angles": [3.914, 12.075, 3.991, 90.0, 90.0, 90.0]}, "method": "Plane-wave PAW DFT in our DFT code, in a periodic cell of 96 sites, at the perfect crystal's lattice at 0 K, with no spin–orbit coupling or zero-point energy. The learned potential PET-MAD proposed the starting structures, and gives none of the values. Structures and vibrations are r²SCAN's, without spin, with 0.25 eV of Gaussian smearing and k-points about 0.26 Å⁻¹ apart. Energies are single points on an interpolated mesh that is three times as fine, extrapolated from 0.15 eV of smearing to none, each with a search for lower electronic and magnetic states at 0.40 Å⁻¹. PBEsol and RPBE take those structures, scaled to their own volumes of the crystal. The smooth cutoff's middle is 360 eV in r²SCAN and 360 eV in the others. Each energy is corrected to zero pressure, by r²SCAN's stress and bulk modulus. The vibrations of the saddle of hop 8 and the saddle of hop 11 were run separately, in 11 minutes on an H100, and aren't among its listed runs.", "lab_check": "This method missed its lab check. The main method differed from the measured values of 12 energies of vacancies' formation and migration by 12% on average; 5 elements' activation energies of self-diffusion by 3% on average; 5 elements' diffusion coefficients at high temperatures by a factor of 6.9 on average (all too low); 7 tracers' activation energies in compounds by 27% on average (5 too high); and 4 tracers' diffusion coefficients in compounds by a factor of 110 on average (all too low). Those are in Al, Co, Cu, Mo, MoSi2, Ni2Si, Ni3Al, NiAl, TiAl and W, and we found no firm value for Ru, Rh or Ir. Only the compounds' tracers were outside our limits. Compounds were taken as exactly stoichiometric, though a slight excess of one element can move their energies by more than these misses.", "our_tests": "In r²SCAN, in five or six crystals of high symmetry, cells of over twice the size moved 24 single defects' formation energies by 2% on average (0.13 eV at most), and 10 vacancies' barriers by 2% (0.08 eV). One of those cells' 9 searches for an interstitial missed its lowest form, by 0.2 eV. Denser k-points moved such energies by under 1% on average, and prefactors by up to threefold. A second search, on another potential, repeated 20 of 20 defects' barriers, and VASP's single points differed on 13 by under 1% on average (0.04 eV at most). A search can still miss a lower form or route. ", "about": "As this defect travels it carries 1 Ti atom the other way. A migration barrier is the highest saddle of the lowest route found on which the defect advances without end, over the lowest form that has the same atoms, which needn't lie on that route. How much it carries depends on its number too, so the activation energy adds its formation energy, with atoms taken from or given to the bulk. That is an effective energy at 300 °C, with the chemical potentials that the bulk's single defects set at the exact composition. Rates are from classical harmonic transition-state theory, with the forms in equilibrium with each other, and are poor for barriers under about 0.15 eV. All methods use r²SCAN's vibrations of all the free atoms, in which any mode under 1.0 THz counts as that, but for a saddle's unstable one. Diffusion is that of a walk on the listed hops. A hop with no prefactor of its own takes that of r²SCAN's limiting one, and a form with no vibrations of its own takes the entropy of r²SCAN's lowest. The walk's count of parallel paths can be threefold off. The temperatures stand for a working chip, an accelerated test and the hottest step in making its wiring, at zero pressure. The current's force isn't calculated here. Lengths are in Å, volumes in Å³, charges in e and moments in μB. Bader charges are rough, and are left out where the program found their basins unstable.", "search": {"about": "The potential tried hops of near atoms of either element into an empty site, and of two in a chain where one alone fell back. The defect had to stay within about 5 Å across, with at most three further misplaced atoms or empty sites. It sought no saddle over 7 eV. r²SCAN screened the likely hops by single points, and refined the lowest routes by climbing-image elastic bands.", "on the potential": {"forms": 46, "elastic bands": 167}, "in r²SCAN": {"single points": 35, "relaxations": 12, "elastic bands": 13}}, "effective formation energy of its lowest form, eV": {"r²SCAN": 1.42, "PBEsol": 1.43, "RPBE": 1.26, "spread": "0.17 eV, or 12% of their mean size"}, "supercell": [[-7.8275, 0.0, 7.9828], [-7.8275, 0.0, -7.9828], [7.8275, -12.0748, 0.0]], "perfect crystal, in r²SCAN": {"Al": {"mean Bader charge": -0.43, "mean Bader volume": 17.3}, "Ti": {"mean Bader charge": 0.85, "mean Bader volume": 12.5}}, "forms, with energies over each method's lowest": [{"form": 1, "energy, eV": {"r²SCAN": 0.0, "PBEsol": 0.0, "RPBE": 0.0}, "in r²SCAN": {"parts": [{"part": "Ti vacancy", "neighbours": {"Al": "2 at 2.63, 2 at 2.70, 4 at 2.78, 2 at 2.85", "Ti": "2 at 3.00"}, "neighbours in the perfect cell": {"Al": "2 at 2.72, 2 at 2.75, 4 at 2.80, 2 at 2.87", "Ti": "2 at 2.99"}, "neighbours' mean Bader charges": {"Al": -0.36, "Ti": 0.85}}], "structure": {"elements, in order": "Al64Ti31", "positions": [[-9.7843, -0.0349, 0.0], [-11.7512, -0.0033, 1.9884], [-9.7843, -2.0924, 1.9782], [-1.9568, -9.997, 1.9903], [-7.8781, -5.9561, 0.0], [-1.9568, -5.9961, -6.0085], [-7.8355, -8.1078, 1.9948], [-7.8391, -3.9659, 1.981], [-5.8706, -0.0096, -3.9914], [-7.8174, -0.0032, -1.9885], [-5.8647, -2.0935, -1.9932], [1.9637, -9.9904, -1.9971], [-5.8533, 0.0069, 0.0], [-7.8174, -0.0033, 1.9884], [-5.8647, -2.0935, 1.9931], [1.9638, -9.9904, 1.997], [-5.8706, -0.0096, 3.9914], [-7.8313, -0.0019, 5.9802], [-5.8765, -2.0935, 5.9896], [-5.8774, -9.9904, -1.997], [-3.9075, -6.0368, -3.9992], [-5.8781, -6.0324, -1.9896], [-3.918, -8.1241, -1.993], [-3.9133, -3.9573, -1.9982], [-3.9161, -6.0434, 0.0], [-5.8781, -6.0324, 1.9896], [-3.918, -8.1241, 1.993], [-3.9133, -3.9573, 1.9982], [-3.9075, -6.0368, 3.9992], [1.9644, -6.0324, -1.9896], [-3.9056, -8.1077, 5.988], [-3.9021, -3.966, 6.0017], [-9.7843, -0.008, 3.975], [-3.9098, -0.0019, -2.0026], [-1.9568, -2.0849, -1.9975], [-1.9568, -9.9839, 5.9805], [-1.9568, 0.0055, 0.0], [-3.9098, -0.0019, 2.0025], [-1.9569, -2.0848, 1.9975], [-1.9569, -9.9839, -5.9805], [-9.7843, -0.008, -3.975], [-11.7512, -0.0033, -1.9885], [-9.7843, -2.0924, -1.9784], [-1.9569, -9.997, -1.9903], [-0.0062, -6.0368, -3.9992], [-1.9569, -6.0462, -1.9952], [0.0043, -8.1241, -1.993], [-0.0004, -3.9573, -1.9982], [0.0024, -6.0434, 0.0], [-1.9569, -6.0462, 1.9952], [0.0043, -8.1241, 1.993], [-0.0004, -3.9573, 1.9982], [-0.0062, -6.0368, 3.9992], [-1.9569, -5.996, 6.0085], [-7.8355, -8.1077, -1.9947], [-7.8391, -3.9659, -1.981], [-13.7153, 0.0068, 0.0], [-7.8313, -0.0019, -5.9803], [-5.8764, -2.0935, -5.9897], [-5.8774, -9.9904, 1.997], [3.9644, -5.9561, 0.0], [1.9644, -6.0324, 1.9896], [-3.9056, -8.1077, -5.988], [-3.902, -3.966, -6.0017], [-1.9569, -7.9327, 0.0], [-7.8316, -10.1744, 0.0], [-7.8027, -1.8928, 0.0], [-5.8705, -4.149, -3.9914], [-5.8706, -7.9166, 3.9914], [-5.8545, -4.1445, 0.0], [1.9632, -7.9273, 0.0], [-5.8706, -4.149, 3.9914], [-5.8706, -7.9166, -3.9914], [-3.9139, -10.1866, -3.9849], [-3.9085, -1.9071, -4.0137], [-3.9165, -10.1937, 0.0], [-3.9113, -1.8874, 0.0], [-3.9139, -10.1866, 3.9849], [-3.9086, -1.907, 4.0137], [-1.9569, -4.1472, -3.9792], [-1.9568, -7.9427, 3.983], [-1.9568, -4.1527, 0.0], [-9.7843, -7.9049, 0.0], [-1.9569, -4.1472, 3.9791], [-1.9569, -7.9427, -3.983], [0.0002, -10.1866, -3.985], [-7.8326, -1.907, 3.969], [0.0028, -10.1937, 0.0], [-0.0025, -1.8875, 0.0], [0.0003, -10.1866, 3.9849], [-7.8326, -1.907, -3.9691], [1.9408, -4.1446, 0.0], [-5.877, -7.9273, 0.0], [3.9179, -10.1743, 0.0], [-11.7659, -1.8929, 0.0]]}}}, {"form": 2, "energy, eV": {"r²SCAN": 0.98, "PBEsol": 0.94, "RPBE": 0.91}, "in r²SCAN": {"parts": [{"part": "Al vacancy", "site's multiplicity and symmetry": "2, mmm"}, "Al on Ti's site"], "the parts' distances from each other, from an antisite's lattice site": [2.72]}}, {"form": 3, "energy, eV": {"r²SCAN": 1.19, "PBEsol": 1.1, "RPBE": 1.06}, "in r²SCAN": {"parts": [{"part": "Al vacancy", "site's multiplicity and symmetry": "2, mmm"}, "Al on Ti's site", "Al on Ti's site", {"part": "Ti on Al's site", "site's multiplicity and symmetry": "2, mmm"}], "the parts' distances from each other, from an antisite's lattice site": [2.72, 2.72, 3.91, 3.78, 2.72, 2.72]}}, {"form": 4, "energy, eV": {"r²SCAN": 1.33, "PBEsol": 1.27, "RPBE": 1.25}, "in r²SCAN": {"parts": [{"part": "Al vacancy", "site's multiplicity and symmetry": "2, mmm"}, "Al on Ti's site"], "the parts' distances from each other, from an antisite's lattice site": [2.75]}}, {"form": 5, "energy, eV": {"r²SCAN": 1.54, "PBEsol": 1.45, "RPBE": 1.39}, "in r²SCAN": {"parts": ["Ti vacancy", "Al on Ti's site", {"part": "Ti on Al's site", "site's multiplicity and symmetry": "2, mmm"}], "the parts' distances from each other, from an antisite's lattice site": [3.78, 2.72, 2.72]}}, {"form": 6, "energy, eV": {"r²SCAN": 1.79, "PBEsol": 1.68, "RPBE": 1.62}, "in r²SCAN": {"parts": [{"part": "Al vacancy", "site's multiplicity and symmetry": "4, m2m"}, "Al on Ti's site"], "the parts' distances from each other, from an antisite's lattice site": [2.8]}}, {"form": 7, "energy, eV": {"r²SCAN": 2.26, "PBEsol": 2.12, "RPBE": 2.02}, "in r²SCAN": {"parts": ["Ti vacancy", "Al on Ti's site", {"part": "Ti on Al's site", "site's multiplicity and symmetry": "4, m2m"}], "the parts' distances from each other, from an antisite's lattice site": [3.99, 2.8, 2.8]}}, {"form": 8, "energy, eV": {"r²SCAN": 2.29, "PBEsol": 2.19, "RPBE": 2.08}, "in r²SCAN": {"parts": ["Ti vacancy", "Al on Ti's site", {"part": "Ti on Al's site", "site's multiplicity and symmetry": "2, mmm", "moment": 0.81}], "the parts' distances from each other, from an antisite's lattice site": [3.99, 2.75, 2.75]}}, {"form": 9, "energy, eV": {"r²SCAN": 3.18, "PBEsol": 2.92, "RPBE": 2.8}, "in r²SCAN": {"parts": [{"part": "Al vacancy", "site's multiplicity and symmetry": "4, m2m"}, "Al on Ti's site", "Al on Ti's site", {"part": "Ti on Al's site", "site's multiplicity and symmetry": "2, mmm"}], "the parts' distances from each other, from an antisite's lattice site": [2.87, 2.87, 3.95, 3.99, 2.75, 2.75]}}, {"form": 10, "energy, eV": {"r²SCAN": 3.19, "PBEsol": 3.03, "RPBE": 2.89}, "in r²SCAN": {"parts": [{"part": "Al vacancy", "site's multiplicity and symmetry": "4, m2m"}, "Al on Ti's site", "Al on Ti's site", {"part": "Ti on Al's site", "site's multiplicity and symmetry": "2, mmm"}], "the parts' distances from each other, from an antisite's lattice site": [2.8, 2.8, 2.86, 3.99, 2.75, 2.75]}}, {"form": 11, "energy, eV": {"r²SCAN": 3.25, "PBEsol": 3.01, "RPBE": 2.9}, "in r²SCAN": {"parts": [{"part": "Al vacancy", "site's multiplicity and symmetry": "4, m2m"}, "Al on Ti's site", "Al on Ti's site", {"part": "Ti on Al's site", "site's multiplicity and symmetry": "4, m2m"}], "the parts' distances from each other, from an antisite's lattice site": [2.8, 2.8, 3.91, 3.99, 2.8, 2.8]}}], "hops, with energies likewise": [{"hop": 1, "from form": 1, "to form": 2, "moves": ["Al goes 2.61 Å, from Al's site to Ti's site"], "saddle, eV": {"r²SCAN": 1.36, "PBEsol": 1.22, "RPBE": 1.17}}, {"hop": 2, "from form": 1, "to form": 6, "moves": ["Al goes 2.66 Å along about ⟨101⟩, from Al's site to Ti's site"], "saddle, eV": {"r²SCAN": 1.98, "PBEsol": 1.81, "RPBE": 1.73}}, {"hop": 3, "from form": 5, "to form": 3, "moves": ["Al goes 2.5 Å, from Al's site to Ti's site"], "saddle, eV": {"r²SCAN": 2.07, "PBEsol": 1.85, "RPBE": 1.77}}, {"hop": 4, "from form": 4, "to form": 2, "moves": ["Al goes 2.73 Å along about ⟨10-1⟩, from Al's site to Al's site"], "saddle, eV": {"r²SCAN": 2.22, "PBEsol": 2.06, "RPBE": 1.98}}, {"hop": 5, "from form": 5, "to form": 2, "moves": ["Ti goes 2.66 Å, from Al's site to Ti's site"], "saddle, eV": {"r²SCAN": 2.46, "PBEsol": 2.31, "RPBE": 2.2}, "r²SCAN Vineyard prefactor from form 1, THz": 38.0}, {"hop": 6, "from form": 1, "to form": 1, "moves": ["Ti goes 3.02 Å, from Ti's site to Ti's site"], "saddle, eV": {"r²SCAN": 2.39, "PBEsol": 2.37, "RPBE": 2.2}, "r²SCAN Vineyard prefactor from form 1, THz": 47.0}, {"hop": 7, "from form": 7, "to form": 6, "moves": ["Ti goes 2.77 Å along about ⟨10-1⟩, from Al's site to Ti's site"], "saddle, eV": {"r²SCAN": 3.1, "PBEsol": 2.89, "RPBE": 2.77}}, {"hop": 8, "from form": 8, "to form": 4, "moves": ["Ti goes 2.76 Å, from Al's site to Ti's site"], "saddle, eV": {"r²SCAN": 3.18, "PBEsol": 3.01, "RPBE": 2.87}, "r²SCAN Vineyard prefactor from form 1, THz": 75.0}, {"hop": 9, "from form": 7, "to form": 11, "moves": ["Al goes 2.56 Å along about ⟨101⟩, from Al's site to Ti's site"], "saddle, eV": {"r²SCAN": 3.47, "PBEsol": 3.17, "RPBE": 3.04}, "r²SCAN Vineyard prefactor from form 1, THz": 130.0}, {"hop": 10, "from form": 8, "to form": 9, "moves": ["Al goes 2.48 Å, from Al's site to Ti's site"], "saddle, eV": {"r²SCAN": 3.44, "PBEsol": 3.14, "RPBE": 2.99}, "r²SCAN Vineyard prefactor from form 1, THz": 120.0}, {"hop": 11, "from form": 8, "to form": 10, "moves": ["Al goes 2.74 Å along about ⟨10-1⟩, from Al's site to Ti's site"], "saddle, eV": {"r²SCAN": 3.51, "PBEsol": 3.23, "RPBE": 3.08}, "r²SCAN Vineyard prefactor from form 1, THz": 170.0}], "directions": {"along a": {"the hops in one period of r²SCAN's route, each in some orientation and sense": [6, 6], "limiting hop": {"r²SCAN": 6, "PBEsol": 6, "RPBE": 6}, "migration barrier, eV": {"r²SCAN": 2.39, "PBEsol": 2.37, "RPBE": 2.2, "spread": "0.20 eV, or 9% of their mean size"}, "activation energy, with its formation, eV": {"r²SCAN": 3.81, "PBEsol": 3.79, "RPBE": 3.45, "spread": "0.36 eV, or 10% of their mean size"}, "r²SCAN migration volume": 4.4, "rates": {"r²SCAN unstable mode, i THz": 3.8, "r²SCAN Vineyard prefactor from form 1, in the fixed cell, THz": 47.0, "prefactor with thermal expansion, as used, THz": 160.0, "log10 of the passages over one such saddle each way, per second, over the number of defects in the lowest form": {"100 °C": {"r²SCAN": -18.1, "PBEsol": -17.8, "RPBE": -15.5, "spread": 2.6}, "300 °C": {"r²SCAN": -6.8, "PBEsol": -6.6, "RPBE": -5.1, "spread": 1.7}, "400 °C": {"r²SCAN": -3.7, "PBEsol": -3.5, "RPBE": -2.2, "spread": 1.5}}}, "log10 of the defect's own diffusion coefficient at 300 °C, in cm²/s": {"r²SCAN": -22.3, "PBEsol": -22.0, "RPBE": -20.5}, "limiting saddle, in r²SCAN": {"moving atoms": [{"element": "Ti", "off the straight line": 0.0, "neighbours": {"Al": "4 at 2.60, 2 at 3.03", "Ti": "2 at 3.13"}, "Bader charge": 0.72, "Bader volume": 15.5, "moment": 1.16}], "structure": {"elements, in order": "Al64Ti31", "positions": [[-9.7152, -0.1235, 0.0], [-11.755, 0.0067, 2.0036], [-9.8488, -2.0085, 2.1578], [-1.952, -10.0223, 1.9924], [-7.8966, -5.914, 0.0], [-1.9637, -5.991, -6.0142], [-7.8323, -8.0899, 1.9925], [-7.763, -4.0287, 2.1577], [-5.8834, 0.0045, -3.9793], [-7.8206, -0.0464, -1.9686], [-5.9233, -2.0854, -1.951], [1.9513, -9.9986, -1.9875], [-5.9165, -0.0605, 0.0], [-7.8206, -0.0464, 1.9686], [-5.9235, -2.0854, 1.9509], [1.9513, -9.9986, 1.9875], [-5.8834, 0.0046, 3.9793], [-7.8245, 0.013, 5.9915], [-5.8582, -2.0893, 5.996], [-5.872, -9.9798, -1.9937], [-3.9009, -6.042, -4.0035], [-5.8567, -6.0441, -2.0036], [-3.9123, -8.1324, -1.9938], [-3.926, -3.9481, -1.9867], [-3.9147, -6.0428, 0.0], [-5.8568, -6.044, 2.0036], [-3.9124, -8.1324, 1.9937], [-3.926, -3.948, 1.9868], [-3.9009, -6.042, 4.0035], [1.9743, -6.0352, -1.9789], [-3.9082, -8.1136, 5.9953], [-3.8608, -3.9521, 6.0319], [-9.7879, 0.0145, 4.0104], [-3.9313, -0.0023, -1.9789], [-1.9611, -2.0836, -1.9857], [-1.9577, -9.9742, 5.9927], [-1.9592, 0.0126, 0.0], [-3.9312, -0.0022, 1.979], [-1.961, -2.0836, 1.9858], [-1.9576, -9.9741, -5.9927], [-9.7879, 0.0145, -4.0105], [-11.755, 0.0066, -2.0037], [-9.8489, -2.0085, -2.1579], [-1.952, -10.0223, -1.9924], [0.0036, -6.0519, -3.9724], [-1.9598, -6.0504, -1.9913], [0.0008, -8.138, -1.99], [0.0042, -3.9538, -1.9858], [0.0024, -6.05, 0.0], [-1.9598, -6.0504, 1.9913], [0.0007, -8.138, 1.9901], [0.0042, -3.9538, 1.9858], [0.0035, -6.0519, 3.9723], [-1.9637, -5.9911, 6.0142], [-7.8323, -8.0899, -1.9924], [-7.7628, -4.0289, -2.1578], [-13.6971, 0.0054, 0.0], [-7.8245, 0.013, -5.9915], [-5.8583, -2.0894, -5.9961], [-5.872, -9.9798, 1.9938], [3.9596, -5.977, 0.0], [1.9744, -6.0351, 1.9789], [-3.9081, -8.1136, -5.9953], [-3.8608, -3.952, -6.0319], [-1.9597, -7.9482, 0.0], [-7.8246, -10.164, 0.0], [-8.806, -3.0186, -0.0002], [-5.8442, -4.1469, -4.0128], [-5.8645, -7.9234, 3.9993], [-5.8848, -4.1558, 0.0], [1.9571, -7.9397, 0.0001], [-5.8443, -4.1469, 4.0129], [-5.8645, -7.9233, -3.9994], [-3.9198, -10.1888, -3.9993], [-3.9401, -1.8906, -3.97], [-3.9015, -10.2067, 0.0], [-3.9049, -1.8931, 0.0001], [-3.9198, -10.1889, 3.9994], [-3.9401, -1.8905, 3.9699], [-1.9651, -4.1505, -3.96], [-1.9582, -7.944, 3.988], [-1.9609, -4.1603, 0.0], [-9.7792, -7.904, 0.0001], [-1.9651, -4.1506, 3.9601], [-1.9582, -7.944, -3.988], [0.0013, -10.1682, -3.9947], [-7.8192, -1.8868, 4.0228], [-0.0051, -10.2082, 0.0], [0.004, -1.8771, 0.0], [0.0013, -10.1682, 3.9948], [-7.8192, -1.8869, -4.0227], [1.948, -4.1442, -0.0001], [-5.8828, -7.9055, 0.0], [3.9135, -10.1725, 0.0], [-11.727, -1.8815, 0.0]]}}}, "along b": {"the hops in one period of r²SCAN's route, each in some orientation and sense": [5, 1, 6, 1, 5, 3, 3], "limiting hop": {"r²SCAN": 5, "PBEsol": 6, "RPBE": 5}, "migration barrier, eV": {"r²SCAN": 2.46, "PBEsol": 2.37, "RPBE": 2.2, "spread": "0.26 eV, or 11% of their mean size"}, "activation energy, with its formation, eV": {"r²SCAN": 3.88, "PBEsol": 3.79, "RPBE": 3.46, "spread": "0.42 eV, or 11% of their mean size"}, "r²SCAN migration volume": 1.5, "rates": {"r²SCAN unstable mode, i THz": 3.0, "r²SCAN Vineyard prefactor from form 1, in the fixed cell, THz": 38.0, "prefactor with thermal expansion, as used, THz": 59.0, "prefactor in a method with another limiting hop or lowest form, from r²SCAN's vibrations of those, with thermal expansion, as used, THz": {"PBEsol": 160.0}, "log10 of the passages over one such saddle each way, per second, over the number of defects in the lowest form": {"100 °C": {"r²SCAN": -19.5, "PBEsol": -17.8, "RPBE": -16.0, "spread": 3.5}, "300 °C": {"r²SCAN": -7.9, "PBEsol": -6.6, "RPBE": -5.6, "spread": 2.3}, "400 °C": {"r²SCAN": -4.7, "PBEsol": -3.5, "RPBE": -2.7, "spread": 2.0}}}, "log10 of the defect's own diffusion coefficient at 300 °C, in cm²/s": {"r²SCAN": -22.7, "PBEsol": -21.5, "RPBE": -20.4}, "limiting saddle, in r²SCAN": {"moving atoms": [{"element": "Ti", "off the straight line": 0.08, "neighbours": {"Al": "2 at 2.59, 2 at 2.64, 1 at 2.95, 1 at 3.00", "Ti": "1 at 2.97"}, "Bader charge": 0.73, "Bader volume": 15.0}], "structure": {"elements, in order": "Al64Ti31", "positions": [[-9.783, -0.0205, 0.0], [-11.7318, -0.0075, 2.0007], [-9.7788, -2.0866, 2.0508], [-1.9595, -9.9956, 1.9866], [-9.6638, -4.0693, 0.0], [-1.9774, -5.9317, -5.8415], [-7.7835, -8.1543, 2.1122], [-7.8555, -3.9972, 2.0385], [-5.8605, 0.0027, -3.9819], [-7.8249, -0.0026, -1.9953], [-5.8923, -2.0904, -1.9864], [1.9681, -9.9829, -1.982], [-5.8811, -0.0014, 0.0], [-7.8249, -0.0025, 1.9953], [-5.8923, -2.0904, 1.9863], [1.9681, -9.9829, 1.982], [-5.8605, 0.0027, 3.9819], [-7.8058, 0.0076, 5.9931], [-5.8523, -2.0893, 5.992], [-5.8482, -10.0109, -2.0182], [-3.932, -6.0252, -3.9453], [-6.0287, -6.0687, -1.9481], [-3.9399, -8.1173, -1.9926], [-3.9598, -3.9575, -1.9579], [-3.9794, -6.0473, 0.0], [-6.0287, -6.0686, 1.9481], [-3.9399, -8.1173, 1.9926], [-3.9598, -3.9575, 1.9578], [-3.932, -6.0252, 3.9453], [2.0133, -6.0274, -1.9765], [-3.866, -8.0914, 6.0168], [-3.905, -3.9549, 5.9334], [-9.7801, 0.0067, 4.009], [-3.9167, 0.0092, -1.9812], [-1.959, -2.0687, -1.9655], [-1.9311, -9.9637, 5.9981], [-1.9379, 0.0536, 0.0], [-3.9168, 0.0093, 1.9812], [-1.959, -2.0687, 1.9654], [-1.9311, -9.9637, -5.9982], [-9.7802, 0.0067, -4.0091], [-11.7318, -0.0076, -2.0007], [-9.7788, -2.0866, -2.0509], [-1.9595, -9.9955, -1.9866], [-0.0046, -6.0349, -3.9248], [-1.9709, -6.041, -1.9569], [0.0099, -8.1234, -1.9739], [0.02, -3.9477, -1.9648], [0.0208, -6.0349, 0.0], [-1.971, -6.0409, 1.9568], [0.0099, -8.1234, 1.9739], [0.02, -3.9477, 1.9648], [-0.0046, -6.0348, 3.9247], [-1.9773, -5.9318, 5.8414], [-7.7836, -8.1544, -2.1122], [-7.8555, -3.9971, -2.0386], [-13.6726, -0.0144, 0.0], [-7.8058, 0.0077, -5.9931], [-5.8523, -2.0893, -5.9921], [-5.8481, -10.0109, 2.0183], [4.0838, -6.09, -0.0001], [2.0134, -6.0273, 1.9765], [-3.866, -8.0914, -6.0168], [-3.905, -3.9549, -5.9335], [-1.9705, -7.9317, 0.0], [-7.7864, -10.137, -0.0001], [-7.858, -1.9264, 0.0], [-5.892, -4.1573, -3.9783], [-5.8528, -7.9168, 4.0343], [-5.9393, -4.155, -0.0001], [1.9725, -7.9267, 0.0], [-5.892, -4.1573, 3.9783], [-5.8529, -7.9168, -4.0344], [-3.8891, -10.1662, -4.0267], [-3.9131, -1.8908, -3.9743], [-3.9232, -10.1945, -0.0001], [-3.9296, -1.8673, 0.0], [-3.8891, -10.1662, 4.0268], [-3.9131, -1.8908, 3.9741], [-1.9728, -4.117, -3.874], [-1.9643, -7.9333, 3.9324], [-1.9739, -4.1467, -0.0001], [-8.6714, -6.845, 0.0], [-1.9727, -4.117, 3.874], [-1.9643, -7.9333, -3.9325], [0.0022, -10.1866, -3.9873], [-7.8283, -1.8962, 3.9959], [0.0043, -10.1967, -0.0001], [0.0131, -1.8674, 0.0], [0.0022, -10.1866, 3.9873], [-7.8283, -1.8962, -3.996], [1.9905, -4.1484, -0.0001], [-5.9187, -7.9681, 0.0], [3.9249, -10.1569, -0.0001], [-11.6806, -1.9534, 0.0]]}}}, "along c": {"the hops in one period of r²SCAN's route, each in some orientation and sense": [10, 10, 8, 4, 4, 8], "limiting hop": {"r²SCAN": 10, "PBEsol": 10, "RPBE": 10}, "migration barrier, eV": {"r²SCAN": 3.44, "PBEsol": 3.14, "RPBE": 2.99, "spread": "0.44 eV, or 14% of their mean size"}, "form 1 isn't on this route, whose barrier from its own lowest form is, in eV": {"r²SCAN": 2.45, "PBEsol": 2.2, "RPBE": 2.08}, "activation energy, with its formation, eV": {"r²SCAN": 4.85, "PBEsol": 4.56, "RPBE": 4.25, "spread": "0.60 eV, or 13% of their mean size"}, "r²SCAN migration volume": 6.6, "rates": {"r²SCAN unstable mode, i THz": 3.7, "r²SCAN Vineyard prefactor from form 1, in the fixed cell, THz": 120.0, "prefactor with thermal expansion, as used, THz": 810.0, "log10 of the passages over one such saddle each way, per second, over the number of defects in the lowest form": {"100 °C": {"r²SCAN": -31.5, "PBEsol": -27.4, "RPBE": -25.5, "spread": 6.0}, "300 °C": {"r²SCAN": -15.3, "PBEsol": -12.7, "RPBE": -11.4, "spread": 3.9}, "400 °C": {"r²SCAN": -10.8, "PBEsol": -8.6, "RPBE": -7.5, "spread": 3.3}}}, "log10 of the defect's own diffusion coefficient at 300 °C, in cm²/s": {"r²SCAN": -30.1, "PBEsol": -27.6, "RPBE": -26.3}, "limiting saddle, in r²SCAN": {"moving atoms": [{"element": "Al", "off the straight line": 0.08, "neighbours": {"Al": "2 at 2.50, 1 at 2.92, 1 at 3.07", "Ti": "2 at 2.64, 1 at 2.94"}, "Bader charge": -0.65, "Bader volume": 21.6}], "structure": {"elements, in order": "Al64Ti31", "positions": [[-9.7843, -0.0342, 0.0383], [-11.7557, -0.0224, 1.9995], [-9.7842, -3.2001, 3.0375], [-1.9568, -10.0, 1.9969], [-7.8273, -6.0057, 0.0422], [-1.9566, -3.8624, -7.7917], [-7.8498, -8.0657, 1.9941], [-7.6633, -4.0032, 1.9773], [-5.9093, 0.0217, -3.9915], [-7.8286, 0.0103, -1.9778], [-5.891, -2.0837, -1.9816], [1.9536, -9.9929, -1.9974], [-5.8547, 0.0022, 0.0015], [-7.8129, -0.0224, 1.9996], [-5.827, -2.0735, 1.9911], [1.9614, -9.9845, 1.9964], [-5.8318, 0.0217, 3.9914], [-7.8198, 0.0077, 5.9742], [-5.8501, -2.0837, 6.0012], [-5.8673, -9.9929, -1.9974], [-3.9019, -5.9564, -4.039], [-5.8743, -6.0309, -1.9971], [-3.9107, -8.1051, -2.021], [-3.9072, -3.967, -2.0633], [-3.8901, -6.0458, -0.0293], [-5.8345, -6.0434, 1.9968], [-3.8976, -8.1222, 1.9958], [-3.8862, -3.9627, 1.9887], [-3.888, -6.0528, 4.0094], [1.9606, -6.0309, -1.9971], [-3.915, -8.1162, 6.008], [-3.8931, -3.966, 6.0376], [-9.7843, -0.0709, 3.949], [-3.9213, 0.0077, -2.0086], [-1.9568, -2.1133, -2.0715], [-1.9568, -10.0075, 5.9778], [-1.9568, -0.0082, -0.0186], [-3.89, -0.0055, 1.9918], [-1.9568, -2.0861, 1.9898], [-1.9569, -9.9764, -5.989], [-9.7842, 0.0034, -3.9857], [-11.7399, 0.0102, -1.9777], [-9.7842, -2.0658, -1.959], [-1.9568, -9.9988, -1.9898], [-0.0117, -5.9564, -4.0389], [-1.9568, -5.9713, -2.0872], [-0.003, -8.105, -2.0209], [-0.0064, -3.9671, -2.0632], [-0.0236, -6.0459, -0.0292], [-1.9568, -6.0587, 1.9888], [-0.0161, -8.1222, 1.9959], [-0.0275, -3.9626, 1.9887], [-0.0258, -6.0528, 4.0094], [-1.9569, -5.9894, 6.0626], [-7.8262, -8.1161, -1.9747], [-7.848, -3.966, -1.9452], [-13.7139, 0.0022, 0.0015], [-7.8511, -0.0055, -5.991], [-5.9141, -2.0736, -5.9917], [-5.8752, -9.9845, 1.9964], [3.9136, -6.0056, 0.0422], [1.9208, -6.0434, 1.9968], [-3.8914, -8.0657, -5.9886], [-4.0778, -4.0033, -6.0055], [-1.9568, -7.9365, -0.0237], [-7.8279, -10.1849, 0.0051], [-7.7938, -1.8918, 0.0167], [-5.9756, -4.1335, -3.9612], [-5.8387, -7.9345, 4.0047], [-5.7891, -4.1335, -0.0269], [1.9191, -7.9396, -0.0146], [-5.7656, -4.1335, 4.0215], [-5.9024, -7.9344, -3.9781], [-3.9045, -10.1724, -4.0004], [-4.0321, -1.8758, -3.9789], [-3.9135, -10.1781, 0.0044], [-3.8921, -1.912, -0.0546], [-3.9091, -10.1921, 3.9859], [-3.8885, -1.906, 4.0344], [-1.9568, -5.9365, -6.007], [-1.9569, -7.9397, 4.0097], [-1.9568, -4.1564, -0.0178], [-9.7844, -7.9703, 0.0152], [-1.9568, -4.1631, 3.984], [-1.9569, -7.929, -4.0119], [-0.0091, -10.1724, -4.0005], [-7.709, -1.8757, 4.0039], [-0.0002, -10.1781, 0.0044], [-0.0216, -1.912, -0.0546], [-0.0046, -10.1922, 3.9859], [-7.8525, -1.9059, -3.9484], [1.8752, -4.1336, -0.0268], [-5.8328, -7.9396, -0.0147], [3.9142, -10.1848, 0.0051], [-11.7746, -1.8918, 0.0167]]}}}}, "for reference, copper's vacancy, calculated alike": {"migration barrier, eV": {"r²SCAN": 0.81, "PBEsol": 0.82, "RPBE": 0.69}, "activation energy, with its formation, eV": {"r²SCAN": 1.96, "PBEsol": 2.07, "RPBE": 1.68}}, "doubts": ["Some of these results are doubtful; see the notes after them."], "notes_on_the_results": {"doubts": ["The search found other magnetic states, lower by up to 0.14 eV in r²SCAN and 0.04 eV in RPBE. Their energies are used, but their structures weren't relaxed again. r²SCAN tends to overstate metals' magnetism."]}, "run_times": ["r²SCAN relaxation of the crystal, and its stresses in each functional, in our DFT code (6 atoms): 134 s on 16 vCPUs (AMD EPYC).", "r²SCAN relaxation in our DFT code, 6 runs (95 to 96 atoms): 17 to 62 s each on 16 vCPUs (AMD EPYC, Intel Xeon).", "r²SCAN single point, with a search for lower electronic states, in our DFT code, 2 runs (95 to 96 atoms): 245 to 395 s each on 16 vCPUs (AMD EPYC, Intel Xeon).", "PBEsol single point, with a search for lower electronic states, in our DFT code, 2 runs (95 to 96 atoms): 120 to 144 s each on 16 vCPUs (AMD EPYC).", "RPBE single point, with a search for lower electronic states, in our DFT code, 2 runs (95 to 96 atoms): 107 to 124 s each on 16 vCPUs (AMD EPYC, Intel Xeon).", "r²SCAN vibrations in our DFT code, 7 runs (95 to 96 atoms): 11 to 339 s each on one H200.", "search for forms and paths on a learned potential (95 atoms): 1,679 s on 16 vCPUs (AMD EPYC).", "r²SCAN single points on proposed structures in our DFT code, 6 runs (95 atoms): 127 to 150 s each on 16 vCPUs (AMD EPYC).", "r²SCAN climbing-image elastic band in our DFT code, 13 runs (95 atoms): 14 to 22 s each on one H200.", "r²SCAN relaxation in our DFT code, 7 runs (95 atoms): 7 to 11 s each on one H200.", "r²SCAN single point, with a search for lower electronic states, in our DFT code, 21 runs (95 atoms): 15 to 27 s each on one H200.", "PBEsol single point, with a search for lower electronic states, in our DFT code, 21 runs (95 atoms): 11 to 20 s each on one H200.", "RPBE single point, with a search for lower electronic states, in our DFT code, 21 runs (95 atoms): 11 to 17 s each on one H200."]}